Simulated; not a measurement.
{"subject": "Segregation of Ag to the Σ9 (114)[1-10] symmetric tilt boundary of Cu (fcc)", "series": ["Guests at the Σ9 (114)[1-10] symmetric tilt boundary of Cu (fcc), in which the guest changes", "Ag at the grain boundaries of Cu (fcc), in which the boundary changes", "Ag at the Σ9 (114)[1-10] symmetric tilt boundary of fcc metals, in which the host changes"], "method": "Plane-wave PAW r²SCAN, at a cutoff of 450 eV, with no spin–orbit coupling, zero-point energy or entropy. The periodic cell has 216 sites and one guest for every 1.08 nm² of the boundary, 10.1 Å from its images. Its size is fixed, and its second boundary, whose atoms are held, is 11.5 Å away. The learned potential PET-MAD proposed forms at the boundary from 24 starts. r²SCAN relaxed 7 of those forms, mostly the likeliest to be lowest. The perfect crystal, in a cell of 108 sites, was searched likewise. The starts had the guest both on sites and in holes, and an atom that it replaces goes to the perfect crystal. A guest beside a vacancy wasn't tried, and a large one may lie lower there. Relaxations ran to 0.015 eV/Å, looser than the program's default, on 4 k-points with a Gaussian smearing of 0.25 eV. Each energy is a single point on 24 k-points, at a smearing of 0.15 eV, with a search for lower electronic states, extrapolated to no smearing. In those the program solves a few k-points and interpolates to the rest, which isn't its default, and the search's trials take a coarser mesh. The other cells' meshes are about as dense. The other methods are such single points on r²SCAN's lowest structures, scaled to their own volume of Cu: PBEsol (360 eV, lengths × 0.9964) and RPBE (360 eV, lengths × 1.0269). Neighbours are an element's atoms up to 1.25 times as far as its nearest. A segregation energy is a form's energy less that of the guest's lowest form in the perfect crystal, so a negative one means that the boundary binds it. Whether the guest would dissolve or precipitate isn't tested.", "known_errors": "In our tests on 14 cases in metals, twice the area moved the lowest segregation energy by 0.04 eV on average (6% of the mean size, and at most 0.20 eV), and the change in the work of separation by 0.05 eV on average (5% of the mean size, and at most 0.39 eV). Harder searches on other potentials found a form over 0.05 eV lower, in the bulk or at the boundary, in none of 40 random cases, and on the faces in 1 of 40.", "lab_check": "This sort missed its lab check, of segregation energies in metals. Differences between guests' enthalpies in one metal were off by 0.43 eV, or 139% of their measured size. The median of three of our higher-energy boundaries stood for a polycrystal. Ours is the lowest site's energy at 0 K, while a measurement is made hot, and averages over many sites.", "clean_boundary": {"method": "r²SCAN", "crystal": "fcc", "sigma": 9, "disorientation_deg": 38.94, "energy_J_m2": 0.664, "excess_volume_A": 0.12, "work_of_separation_J_m2": 3.12, "roomiest_hole_radius_A": 1.9, "roomiest_hole_radius_in_the_bulk_A": 1.79, "repeat_in_coincidence_cells": 1, "found_by": "A search of 12,279 trials on interatomic potentials, ranked by the learned PET-MAD, varied the grains' slide, the boundary's number of atoms and its repeat, at the crystal's composition. r²SCAN relaxed the lowest candidates, and this is the lowest of those that ended soundly, or the simplest that ties with it."}, "in_the_perfect_crystal": [{"form": "in place of Cu", "r²SCAN": {"site_without_the_guest": {"neighbours": "12 Cu at a mean 2.53 Å", "Voronoi_volume_A3": 11.4}, "guest_to_neighbours_A": {"Cu": [2.59, 2.59, 2.59, 2.59, 2.59, 2.59, 2.59, 2.59, 2.59, 2.59, 2.59, 2.59]}, "guest_Voronoi_volume_A3": 12.3, "largest_move_of_the_host_A": 0.06, "guest_Bader_charge_e": -0.17}}], "at_the_boundary": [{"form": "in place of Cu, 2.0 Å from the plane (the roomiest site)", "such_places_per_nm2": 7.37, "r²SCAN": {"site_without_the_guest": {"neighbours": "13 Cu at a mean 2.64 Å", "Voronoi_volume_A3": 12.6}, "guest_to_neighbours_A": {"Cu": [2.6, 2.6, 2.67, 2.68, 2.71, 2.71, 2.73, 2.73, 2.73, 2.73, 2.73, 2.73, 2.74]}, "guest_Voronoi_volume_A3": 13.6, "largest_move_of_the_host_A": 0.1, "guest_Bader_charge_e": -0.11, "segregation_energy_eV": -0.5}}, {"form": "in place of Cu, 3.6 Å from the plane", "such_places_per_nm2": 7.37, "r²SCAN": {"site_without_the_guest": {"neighbours": "12 Cu at a mean 2.56 Å", "Voronoi_volume_A3": 11.7}, "guest_to_neighbours_A": {"Cu": [2.49, 2.59, 2.59, 2.59, 2.6, 2.6, 2.65, 2.65, 2.68, 2.69, 2.69, 2.69]}, "guest_Voronoi_volume_A3": 12.8, "largest_move_of_the_host_A": 0.12, "guest_Bader_charge_e": -0.16, "segregation_energy_eV": -0.15}}, {"form": "in place of Cu, 1.0 Å from the plane", "such_places_per_nm2": 7.37, "r²SCAN": {"site_without_the_guest": {"neighbours": "12 Cu at a mean 2.55 Å", "Voronoi_volume_A3": 11.6}, "guest_to_neighbours_A": {"Cu": [2.52, 2.52, 2.53, 2.57, 2.58, 2.59, 2.59, 2.7, 2.7, 2.71, 2.71, 2.72]}, "guest_Voronoi_volume_A3": 12.7, "largest_move_of_the_host_A": 0.11, "guest_Bader_charge_e": -0.16, "segregation_energy_eV": -0.08}}, {"form": "in place of Cu, on the plane", "such_places_per_nm2": 7.37, "r²SCAN": {"site_without_the_guest": {"neighbours": "12 Cu at a mean 2.54 Å", "Voronoi_volume_A3": 11.5}, "guest_to_neighbours_A": {"Cu": [2.51, 2.51, 2.54, 2.55, 2.58, 2.58, 2.61, 2.61, 2.69, 2.69, 2.71, 2.71]}, "guest_Voronoi_volume_A3": 12.5, "largest_move_of_the_host_A": 0.1, "guest_Bader_charge_e": -0.18, "segregation_energy_eV": -0.01}}, {"form": "in place of Cu, 0.6 Å from the plane", "such_places_per_nm2": 7.37, "r²SCAN": {"site_without_the_guest": {"neighbours": "11 Cu at a mean 2.51 Å", "Voronoi_volume_A3": 11.6}, "guest_to_neighbours_A": {"Cu": [2.52, 2.52, 2.53, 2.54, 2.55, 2.55, 2.59, 2.59, 2.61, 2.62, 2.77]}, "guest_Voronoi_volume_A3": 12.7, "largest_move_of_the_host_A": 0.12, "guest_Bader_charge_e": -0.16, "segregation_energy_eV": 0.01}}, {"form": "in place of Cu, 3.2 Å from the plane", "such_places_per_nm2": 7.37, "r²SCAN": {"site_without_the_guest": {"neighbours": "12 Cu at a mean 2.53 Å", "Voronoi_volume_A3": 11.4}, "guest_to_neighbours_A": {"Cu": [2.55, 2.55, 2.57, 2.57, 2.58, 2.58, 2.59, 2.59, 2.6, 2.6, 2.66, 2.71]}, "guest_Voronoi_volume_A3": 12.4, "largest_move_of_the_host_A": 0.11, "guest_Bader_charge_e": -0.18, "segregation_energy_eV": 0.01}}, {"form": "in place of Cu, 1.6 Å from the plane (the tightest site)", "such_places_per_nm2": 7.37, "r²SCAN": {"site_without_the_guest": {"neighbours": "12 Cu at a mean 2.52 Å", "Voronoi_volume_A3": 11.3}, "guest_to_neighbours_A": {"Cu": [2.51, 2.51, 2.56, 2.56, 2.58, 2.58, 2.58, 2.58, 2.61, 2.62, 2.69, 2.72]}, "guest_Voronoi_volume_A3": 12.3, "largest_move_of_the_host_A": 0.1, "guest_Bader_charge_e": -0.19, "segregation_energy_eV": 0.05}}], "lowest_form": {"segregation_energy_eV": {"r²SCAN": -0.5, "PBEsol": -0.48, "RPBE": -0.41}, "agreement": "The methods agree on the sign. In r²SCAN, PBEsol and RPBE the boundary binds the guest. They span 0.09 eV, or 18% of the largest."}, "cohesion": {"method": "The cell is parted at the weakest cut that was found for the clean boundary (others may be as weak) by 13 Å of vacuum, with a dipole correction, and relaxed. The change in the work of separation is the guest's energy on the faces less that in its lowest form at the boundary (Rice and Wang's measure), so a positive one strengthens it and a negative one embrittles it. This is ideal brittle parting, with no plasticity, and it matters only as far as the guest gathers there. r²SCAN relaxed 5 of the potential's forms on the faces.", "lab_check": "This sort passed its lab check, of the sign of a guest's effect on cohesion in metals. Most of those measurements are loose, and the size of the change is unchecked.", "with_the_guest_in_its_lowest_form_on_or_just_under_either_face": {"form": "in place of Cu, 0.2 Å beneath the outermost plane of a face", "r²SCAN": {"site_without_the_guest": {"neighbours": "8 Cu at a mean 2.53 Å"}, "guest_to_neighbours_A": {"Cu": [2.62, 2.62, 2.64, 2.67, 2.67, 2.69, 2.7, 2.7]}, "largest_move_of_the_host_A": 0.11, "guest_Bader_charge_e": -0.11, "change_in_work_function_eV": -0.03, "segregation_energy_eV": -0.77}, "change_in_work_of_separation_eV_per_guest": {"r²SCAN": -0.27, "PBEsol": -0.23, "RPBE": -0.25}, "at_this_coverage": {"r²SCAN": {"J_m2": -0.04, "percent_of_the_clean_work": -1.3}}, "agreement": "The methods agree on the sign. In r²SCAN, PBEsol and RPBE it lowers the work of separation of the boundary. They span 0.04 eV, or 15% of the largest."}, "with_the_guest_left_where_that_cut_finds_it": {"form": "in place of Cu, 1.8 Å beneath the outermost plane of a face, though open to the vacuum", "r²SCAN": {"site_without_the_guest": {"neighbours": "10 Cu at a mean 2.57 Å"}, "guest_to_neighbours_A": {"Cu": [2.61, 2.61, 2.61, 2.63, 2.64, 2.69, 2.69, 2.74, 2.82, 2.83]}, "largest_move_of_the_host_A": 0.12, "guest_Bader_charge_e": -0.13, "change_in_work_function_eV": 0.01, "segregation_energy_eV": -0.64}, "change_in_work_of_separation_eV_per_guest": {"r²SCAN": -0.15, "PBEsol": -0.13, "RPBE": -0.13}, "at_this_coverage": {"r²SCAN": {"J_m2": -0.02, "percent_of_the_clean_work": -0.7}}, "agreement": "The methods agree on the sign. In r²SCAN, PBEsol and RPBE it lowers the work of this parting, which isn't the easiest. They span 0.02 eV, or 13% of the largest."}}, "structure": {"about": "The lowest form at the boundary, relaxed in r²SCAN, in Å, from the guest outwards. The boundary is normal to z.", "cell": [[10.113, 0.0, 0.0], [5.057, 10.727, 0.0], [0.0, 0.0, 22.992]], "atoms": "Ag 0.00 0.00 0.00; Cu 2.60 0.01 -0.01; Cu -2.60 0.01 -0.01; Cu 0.00 -2.40 -1.18; Cu 0.00 2.65 0.41; Cu 1.27 -2.16 1.03; Cu -1.27 -2.16 1.03; Cu 1.27 1.31 2.03; Cu -1.27 1.30 2.03; Cu 1.28 1.78 -1.63; Cu -1.28 1.78 -1.63; Cu 1.27 -0.55 -2.35; Cu -1.28 -0.55 -2.35; Cu 0.00 -0.77 2.63; Cu 2.52 -2.34 -1.15; Cu -2.52 -2.34 -1.15; Cu -2.52 2.60 0.39; Cu 2.52 2.60 0.39; Cu -2.52 -0.76 2.59; Cu 2.52 -0.76 2.59; Cu 0.00 1.18 -3.77; Cu 0.00 1.12 4.17; Cu 3.79 -2.11 1.00; Cu -3.79 -2.11 1.00; Cu 3.79 1.27 1.98; Cu -3.79 1.27 1.98; Cu 1.26 -4.28 -0.14; Cu -1.27 -4.28 -0.14; Cu -3.80 1.75 -1.60; Cu 3.80 1.75 -1.60; Cu 3.79 -0.55 -2.32; Cu -3.80 -0.55 -2.32; Cu 1.27 4.19 -1.04; Cu -1.27 4.19 -1.04; Cu 0.00 3.32 3.05; Cu 1.26 -2.92 -3.26; Cu -1.27 -2.92 -3.26; Cu -0.01 -1.14 -4.47; Cu 0.00 3.50 -3.06; Cu 0.00 -4.18 2.06; Cu 1.26 -2.74 3.58; Cu -1.27 -2.74 3.58; Cu 2.53 1.18 -3.77; Cu -2.54 1.18 -3.77; Cu 1.27 4.56 1.39; Cu -1.27 4.56 1.39; Cu 2.53 1.12 4.16; Cu -2.54 1.12 4.16; Cu 5.06 0.01 -0.01; Cu 2.53 3.30 3.04; Cu -2.54 3.30 3.04; Cu 0.00 -1.18 5.03; Cu 2.53 -1.14 -4.47; Cu -2.54 -1.14 -4.47; Cu 0.00 -4.78 -2.23; Cu 2.53 -4.17 2.05; Cu 2.53 3.49 -3.07; Cu -2.53 -4.17 2.06; Cu -2.54 3.49 -3.07; Cu -5.06 -2.34 -1.15; Cu 5.06 2.60 0.40; Cu -3.79 -4.26 -0.14; Cu 3.79 4.17 -1.04; Cu -5.06 -0.76 2.59; Cu 2.53 -1.17 5.02; Cu -2.53 -1.17 5.02; Cu -3.80 -2.91 -3.25; Cu 2.52 -4.77 -2.23; Cu -2.53 -4.77 -2.23; Cu -3.79 -2.73 3.57; Cu 3.79 4.55 1.38; Cu 1.26 2.89 -5.20; Cu -1.27 2.89 -5.20; Cu 1.26 0.60 -5.93; Cu -1.27 0.60 -5.93; Cu 1.26 3.03 5.18; Cu -1.27 3.03 5.18; Cu 1.26 0.60 6.23; Cu -1.27 0.60 6.23; Cu -0.01 -3.61 -5.29; Cu 5.05 1.17 -3.77; Cu 5.06 1.12 4.16; Cu 0.00 -3.60 5.58; Cu 5.05 3.29 3.04; Cu 1.26 -5.35 4.03; Cu -1.27 -5.35 4.03; Cu -5.06 -1.14 -4.46; Cu 1.26 -1.83 -6.48; Cu -1.27 -1.83 -6.48; Cu -5.06 -4.15 2.05; Cu 5.05 3.48 -3.06; Cu 2.52 -3.60 -5.28; Cu -2.54 -3.60 -5.28; Cu 1.26 5.27 -4.25; Cu -1.27 5.27 -4.25; Cu 3.79 2.89 -5.21; Cu 3.78 0.60 -5.93; Cu -3.80 0.60 -5.93; Cu 3.79 3.03 5.18; Cu 2.53 -3.60 5.58; Cu -2.53 -3.60 5.58; Cu -5.06 -1.17 5.02; Cu -5.06 -4.76 -2.23; Cu 3.79 0.60 6.23; Cu -3.80 0.60 6.23; Cu 1.26 -1.87 7.04; Cu -1.27 -1.87 7.04; Cu -6.32 -4.26 -0.14; Cu 6.32 4.17 -1.04; Cu -0.01 2.45 7.25; Cu -6.33 -2.91 -3.25; Cu -3.80 -5.34 4.03; Cu 3.79 -1.83 -6.48; Cu -3.80 -1.83 -6.48; Cu -6.32 -2.73 3.57; Cu 3.79 5.27 -4.26; Cu -0.01 2.34 -7.49; Cu -0.01 4.70 -6.34; Cu 6.32 4.55 1.38; Cu -0.01 -0.27 -7.92; Cu -0.01 4.83 6.31; Cu 2.52 2.45 7.25; Cu -2.54 2.45 7.25; Cu -5.06 -3.60 -5.28; Cu 3.79 -1.87 7.04; Cu -3.80 -1.87 7.04; Cu 2.52 2.34 -7.49; Cu -2.54 2.34 -7.49; Cu -0.01 -0.10 8.25; Cu 2.52 4.70 -6.34; Cu -2.53 4.70 -6.34; Cu 2.52 -0.27 -7.92; Cu -2.54 -0.27 -7.92; Cu 2.52 4.83 6.31; Cu -5.06 -3.60 5.57; Cu -2.53 4.83 6.31; Cu 1.26 -4.12 -7.36; Cu -1.27 -4.12 -7.36; Cu 2.52 -0.10 8.25; Cu -2.53 -0.10 8.25; Cu 6.31 2.89 -5.21; Cu 6.31 3.03 5.18; Cu 1.26 -4.18 7.75; Cu -1.27 -4.18 7.75; Cu 5.05 2.45 7.26; Cu -6.33 -5.34 4.03; Cu -3.80 -4.12 -7.36; Cu 1.26 -2.23 -8.90; Cu -1.27 -2.23 -8.90; Cu 6.32 5.27 -4.26; Cu 5.05 2.34 -7.49; Cu 5.05 4.70 -6.35; Cu -5.07 -0.27 -7.92; Cu 5.05 4.83 6.32; Cu -0.01 -2.47 9.19; Cu 1.26 1.76 9.27; Cu -1.27 1.76 9.27; Cu 1.26 4.23 8.45; Cu -1.27 4.23 8.45; Cu -3.80 -4.18 7.75; Cu 1.26 1.12 -9.47; Cu -1.27 1.12 -9.47; Cu 1.26 4.44 -8.49; Cu -1.27 4.44 -8.49; Cu -5.06 -0.10 8.25; Cu 2.52 -2.47 9.19; Cu -2.54 -2.47 9.19; Cu 3.78 -2.23 -8.90; Cu -3.80 -2.23 -8.90; Cu 3.78 1.76 9.27; Cu -3.80 1.76 9.27; Cu 3.78 4.23 8.45; Cu 3.78 1.12 -9.47; Cu -3.80 1.12 -9.47; Cu 3.78 4.44 -8.49; Cu 1.26 -0.67 10.34; Cu -1.27 -0.67 10.34; Cu -0.01 -4.24 -9.54; Cu -6.33 -4.12 -7.36; Cu -0.01 -0.92 -10.52; Cu -0.01 3.14 -10.11; Cu 2.52 -4.24 -9.54; Cu -2.54 -4.24 -9.54; Cu -5.06 -2.47 9.19; Cu -6.33 -4.18 7.75; Cu 2.52 -0.92 -10.52; Cu -2.54 -0.92 -10.52; Cu 2.52 3.14 -10.11; Cu -2.54 3.14 -10.11; Cu -0.01 -4.76 9.92; Cu 3.78 -0.67 10.34; Cu -3.80 -0.67 10.34; Cu -0.01 3.53 10.46; Cu 2.52 -4.76 9.92; Cu -2.54 -4.76 9.92; Cu 2.52 3.53 10.47; Cu -2.54 3.53 10.47; Cu 6.31 4.23 8.45; Cu -0.01 1.24 11.35; Cu 6.31 4.44 -8.49; Cu -5.07 -4.24 -9.54; Cu 2.52 1.24 11.35; Cu -2.54 1.24 11.35; Cu -5.07 -0.92 -10.52; Cu 5.05 3.14 -10.11; Cu 1.26 -3.02 11.48; Cu -1.27 -3.02 11.48; Cu -5.07 -4.76 9.92; Cu 5.05 3.53 10.47; Cu 1.26 5.10 -11.09; Cu -1.27 5.10 -11.09; Cu -3.80 -3.02 11.48; Cu 5.05 1.24 11.35; Cu 3.78 5.10 -11.09; Cu -6.33 -3.02 11.48; Cu 6.31 5.10 -11.09"}, "run_times": ["relaxations with the learned potential PET-MAD, which propose the guest's sites, 3 runs (108 to 216 atoms): 132 to 348 s each on 16 vCPUs (AMD EPYC).", "r²SCAN relaxation, 4 runs (108 to 109 atoms): 87 to 290 s each on 8 vCPUs (AMD EPYC).", "r²SCAN single point, with a search for lower electronic states, in the DFT code (108 atoms): 354 s on 16 vCPUs (AMD EPYC).", "r²SCAN single point, with a search for lower electronic states, in the DFT code, 3 runs (108 to 216 atoms): 40 to 85 s each on one H200.", "PBEsol stresses of the perfect crystal, for its lattice, in the DFT code (1 atoms): 4 s on 16 vCPUs (AMD EPYC).", "PBEsol single point, with a search for lower electronic states, in the DFT code, 2 runs (108 atoms): 292 to 319 s each on 8 vCPUs (AMD EPYC).", "RPBE stresses of the perfect crystal, for its lattice, in the DFT code (1 atoms): 5 s on 16 vCPUs (AMD EPYC).", "RPBE single point, with a search for lower electronic states, in the DFT code, 2 runs (108 atoms): 348 to 466 s each on 8 vCPUs (AMD EPYC).", "r²SCAN relaxation, 9 runs (216 atoms): 182 to 364 s each on 16 vCPUs (AMD EPYC, AMD EPYC 9755, Intel Xeon).", "r²SCAN single point, with a search for lower electronic states, in the DFT code, 7 runs (216 atoms): 842 to 6,279 s each on 32 vCPUs (AMD EPYC, Intel Xeon).", "PBEsol single point, with a search for lower electronic states, in the DFT code, 3 runs (216 atoms): 33 to 42 s each on one H100.", "PBEsol single point, with a search for lower electronic states, in the DFT code, 2 runs (216 atoms): 36 to 44 s each on one H200.", "RPBE single point, with a search for lower electronic states, in the DFT code, 3 runs (216 atoms): 35 to 45 s each on one H100.", "RPBE single point, with a search for lower electronic states, in the DFT code, 2 runs (216 atoms): 36 to 41 s each on one H200.", "r²SCAN relaxation (216 atoms): 21 s on one H200.", "r²SCAN relaxation, 6 runs (216 to 217 atoms): 16 to 17 s each on one H100.", "r²SCAN single point, with a search for lower electronic states, in the DFT code, 3 runs (216 atoms): 87 to 98 s each on one H100."]}